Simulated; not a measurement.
{"what": "One Ar atom of 15 eV hits bare Si₀.₅Ge₀.₅(100), with buckled dimers (p(2×2)), along the normal, as an ion from a plasma would", "aimed_at": "point 1 of an evenly scattered sequence", "series": "Other records change one of the energy, the projectile, the angle, the aim and the surface.", "method": "Born–Oppenheimer dynamics on r²SCAN forces from plane-wave PAW DFT in VASP, at a cutoff of 400 eV, with the PAW files Si_GW, Ge_d, H_GW and Ar_GW, the Γ point, Gaussian smearing of 0.08 eV and no dipole correction. Our script moved the atoms by velocity Verlet, with a varying time step. The slab was relaxed in r²SCAN, to forces of 0.04 eV/Å, and starts at rest, with no thermal or zero-point motion. The Ar arrives as a neutral atom with 15 eV far from the surface, and stands for an ion that has been neutralised on its way in. The atoms at the slab's back are on weak springs, with friction and a mass of at least 16 daltons, so that they take up the shock as a deep solid would. Atoms over 6.3 Å to the side of the first contact have a weaker friction, which takes up what would have spread sideways, unless the projectile has touched them or they're off their sites. Spin-polarised states are tried as atoms come loose. They're also tried every 70 steps while a bond is broken. From 274 fs on, up to 32 more trials come every four steps while a recoil of B, C, N, O, S, Se, Mo or W that has been torn from its bonds has no moment, or has come back with a high spin (when a lower one is tried), and up to 20 of them every ten steps while a bond is broken and there's no spin. A torn recoil counts as loose. If a trial's state is lower, and the atom or group that gains the moment is loose, that gets the difference back as motion, having been pulled back by too high a state. Otherwise the difference is lost. Whatever comes clear of the slab is taken out of the cell, and its energy is corrected for the rest of its way by calculating it and the slab apart. The run ends 60 fs after the last atom had 1 eV or was on its way out, or at a limit of time or steps. It goes on for up to 510 fs after the hardest collision while a halogen, or a projectile heavier than He, is driven in and most of the energy is potential, since it may then rebound. This one first stopped at 274 fs, and was continued in case a displaced atom had been slow only at its turning point. If a bond has changed, an atom other than H is over 2 Å from its place, or the slab has gained or lost an atom, it's then relaxed with its back held, which is a sudden quench.", "surface": "The slab was cut from the bulk crystal, with 7 atomic layers and an H-capped back. The lowest 2 layers and their H are held. The alloy is one random arrangement, with each layer half Ge and every dimer Si–Ge, whereas Ge gathers at a real face. For this impact it was repeated sideways, to 2 times the area. The cell is Ge₅₆Si₅₆H₃₂, over 245 Å², and 9.5 Å thick. Here only 64 atoms count as its back, and the rest are free.", "known_errors": "This is one trajectory, and no yield or mean. The first collision changes smoothly with the aim and the energy, but what leaves and what damage stays can change wholly with a shift of a few tenths of an Å, as a real surface's vibrations would bring. The surface is undamaged, where one under a plasma is soon disordered. The electrons stay in their ground state, so an ion's neutralisation energy and any heating of the electrons are left out. Along the part of its path that lies no more than 1 Å outside the slab, Lindhard and Scharff's formula puts the projectile's loss to them at 0.7 eV (5% of its energy), which is only a rough guide for so slow an atom. The usual cells' sizes and frictions were tested with the learned potential NEP89 and a ZBL repulsion, on 780 impacts of Ar at 25 to 75 eV on 13 surfaces, against cells of about 800 to 1,500 atoms, which for the amorphous ones were wider but no deeper. The projectile's fate was the same in 97%, and the energy that it kept differed by a mean 0.4% of the impact's. Where either cell lost an atom off its top, both lost as many in about 70%. The counts of broken bonds differed by 28% of their mean. This sort of impact hasn't been checked against measurements.", "depths": "Depths count down from the host's top, which is the highest atom of its own elements in the slab at rest, outside any loose molecule, and are negative above that. Bonds are judged by distance.", "first_atoms_near_the_line_of_flight_in_r²SCAN": [{"atom": "Ge", "depth_Å": 0.0, "off_the_line_by_Å": 0.8, "bonded_to": "2 Ge and 1 Si", "its_shortest_bond_Å": 2.46, "Bader_charge_e": 0.07}, {"atom": "Ge", "depth_Å": 1.46, "off_the_line_by_Å": 1.81, "bonded_to": "3 Ge and 1 Si", "its_shortest_bond_Å": 2.35, "Bader_charge_e": -0.14}, {"atom": "Ge", "depth_Å": 1.72, "off_the_line_by_Å": 1.97, "bonded_to": "1 Ge and 3 Si", "its_shortest_bond_Å": 2.38, "Bader_charge_e": -0.32}, {"atom": "Si", "depth_Å": 4.3, "off_the_line_by_Å": 1.89, "bonded_to": "3 Ge and 1 Si", "its_shortest_bond_Å": 2.36, "Bader_charge_e": 0.31}], "outcome_in_r²SCAN": "The Ar is reflected, and keeps 3.53 eV (23.5% of its energy). Nothing else leaves within 547 fs. Once relaxed, the slab's remaining atoms are within 1 Å of their places, and no bond between them is broken or new.", "the_trajectory_in_r²SCAN": {"fs": 547, "steps": 194, "the_projectile's_greatest_depth_Å": -0.51, "its_closest_approaches_Å": {"Ge": 1.73, "Si": 2.12}, "what_came_clear": [{"what": "Ar", "through": "the top", "clear_after_fs": 214, "kinetic_energy_far_away_eV": 3.53, "degrees_from_the_normal": 30, "turned_by_degrees": 150, "cost_of_the_rest_of_its_way_when_taken_out_eV": 0.01}], "greatest_kinetic_energy_of_one_of_the_slab's_atoms_eV": {"Si": {"in_the_trajectory": 1.64, "from_a_head-on_collision_of_two_free_atoms": 14.54}, "Ge": {"in_the_trajectory": 7.73, "from_a_head-on_collision_of_two_free_atoms": 13.74}}, "where_the_energy_is_at_the_end_eV": {"the_motion_of_all_that_left": 3.53, "the_motion_of_all_that_stayed": 2.66, "potential_energy": 5.19, "taken_up_by_friction": 3.77, "lost_by_the_total's_error": -0.16}, "some_steps": {"columns": ["fs", "the projectile's depth, Å", "its kinetic energy, eV", "its nearest atom, Å", "the slab's kinetic energy, eV", "the potential energy, eV"], "rows": [[1.3, -3.79, 15.0, "Ge 3.87", 0.0, 0.01], [8.9, -3.14, 14.88, "Ge 3.24", 0.0, 0.12], [16.7, -2.49, 14.19, "Ge 2.62", 0.01, 0.82], [24.8, -1.85, 11.42, "Ge 2.05", 0.15, 3.46], [34.8, -1.24, 4.78, "Ge 1.73", 2.96, 7.33], [37.2, -1.15, 4.01, "Ge 1.77", 4.49, 6.54], [51.5, -0.88, 4.65, "Ge 2.56", 8.3, 2.09], [64.9, -0.74, 5.05, "Ge 3.20", 8.6, 1.39], [91.4, -0.54, 4.54, "Si 2.63", 5.69, 4.79], [123.9, -0.73, 2.85, "Si 2.24", 4.08, 8.09], [174.9, -2.25, 3.42, "Ge 3.18", 3.34, 8.01], [204.9, -3.32, 3.54, "Ge 3.98", 2.76, 8.19], [246.9, null, null, null, 4.29, 6.35], [540.9, null, null, null, 2.74, 5.17]]}}, "the_hardest_collision": {"about": "The step with the greatest force on the projectile, before anything had left. Its potential energy counts from the slab at rest and the projectile far away, and is a single point in each method on r²SCAN's structures. ", "fs": 34.8, "depth_Å": -1.24, "nearest_atom": "Ge", "distance_Å": 1.73, "r²SCAN_force_eV_per_Å": 20.9, "the_projectile's_kinetic_energy_eV": 4.78, "potential_energy_eV": {"r²SCAN": 7.33, "r²SCAN+rVV10": 7.18, "PBEsol": 6.82, "RPBE": 7.73}, "the_methods'_spread": "0.91 eV, which is 6% of the impact's energy"}, "afterwards": {"about": "The slab was relaxed in r²SCAN to forces of 0.06 eV/Å, which can leave a few tenths of an eV of strain. The lasting energy is that of this slab, and of each atom or group that was taken out, relaxed and at rest, over the untouched slab's and the free projectile's. The other methods' are single points on r²SCAN's structures. One k-point couples the damage to its periodic images, so each method's value includes +0.14 eV, by which a shifted 2×2 mesh changes r²SCAN's on the same structures.", "lasting_energy_eV (negative is downhill)": {"r²SCAN": 0.37, "r²SCAN+rVV10": 0.34, "PBEsol": 0.28, "RPBE": 0.46}, "methods_on_its_sign": "they agree"}, "starting_structure": {"about": "36 atoms at and beneath the first contact, relaxed in r²SCAN. All places are in Cartesian Å, with x and y from the aim, and z from the host's top. The line of flight crosses x = y = 0 at z = 1.96.", "cell": [[11.067, 11.067, 0.0], [-11.067, 11.067, 0.0], [0.0, 0.0, 23.5]], "r²SCAN_gap_on_these_k-points_eV": 0.59, "atoms": ["Ge -0.47 0.65 0.00", "Ge -5.33 -0.61 -0.01", "Ge 5.74 -0.61 -0.01", "Ge 0.20 5.04 -0.07", "Ge 0.20 -6.02 -0.07", "Si 2.00 3.64 -0.92", "Si -3.51 -1.97 -0.94", "Si -2.26 2.05 -0.95", "Si 3.27 -3.50 -0.97", "Ge -4.41 1.23 -1.45", "Ge 6.66 1.23 -1.45", "Ge -1.35 -1.20 -1.46", "Ge 4.16 4.36 -1.48", "Si 1.19 -4.32 -1.54", "Ge 1.24 1.53 -1.72", "Si -1.43 4.09 -1.74", "Si 4.11 -1.46 -1.75", "Si -4.31 -4.00 -1.75", "Ge -0.06 -2.76 -2.89", "Ge 5.37 2.75 -2.92", "Si -2.87 -5.50 -2.92", "Si -2.87 5.57 -2.92", "Si 2.69 0.03 -2.97", "Ge -2.88 0.03 -3.10", "Ge 2.64 -5.50 -3.13", "Ge 2.64 5.56 -3.13", "Si -0.13 2.80 -3.23", "Si 5.42 -2.75 -3.23", "Si 1.32 -1.35 -4.30", "Ge -1.52 -4.12 -4.38", "Si 4.00 1.40 -4.41", "Si -1.47 1.39 -4.48", "Ge -4.31 -1.32 -4.57", "Ge 1.24 4.17 -4.58", "Ge -0.07 -0.02 -5.75", "Ge 2.66 -2.71 -5.78"]}, "run_times": ["r²SCAN relaxation in VASP (144 atoms): 4,425 s on 32 vCPUs (AMD EPYC).", "single points of a free atom or molecule in VASP, in several spin states (r²SCAN) (1 atoms): 32 s on 16 vCPUs (AMD EPYC).", "a leg of a r²SCAN trajectory in VASP, 4 runs (145 atoms): 4,349 to 7,345 s each on 32 vCPUs (AMD EPYC).", "r²SCAN relaxation in VASP, after an impact, 2 runs (144 atoms): 2,364 to 2,479 s each on 32 vCPUs (AMD EPYC, Intel Xeon).", "single points in VASP (r²SCAN, r²SCAN+rVV10, PBEsol, RPBE), 3 runs (144 to 145 atoms): 456 to 1,728 s each on 32 vCPUs (Intel Xeon).", "single points of a free atom or molecule in VASP, in several spin states (r²SCAN, r²SCAN+rVV10, PBEsol, RPBE) (1 atoms): 54 s on 16 vCPUs (AMD EPYC).", "single point in VASP (r²SCAN), 2 runs (144 atoms): 519 to 846 s each on 32 vCPUs (AMD EPYC, Intel Xeon).", "r²SCAN single point in VASP, with Bader's charges by critic2 (144 atoms): 305 s on 32 vCPUs (AMD EPYC)."]}